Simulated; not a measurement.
{"series": "Wet etching by water, helped by NH₃, with 3 further water molecules: MH₃–M′H₃", "what_changes": "the elements M and M′", "about": "These values are gathered from the members' own records, and the series may have further members that aren't given here. A pair of members is compared in the methods that have both. The methods disagree on it if two put it in opposite orders, each by more than any stated margin, and it's otherwise too close to tell if one is within that margin. Signs are counted likewise. A percentage is null where the mean size is within the margin. Agreement between methods doesn't show that they're right.", "quantities": [{"quantity": "the free-energy barrier at 25 °C, in kJ/mol, as the largest rise from the separate reactants, their complex or an intermediate", "methods_and_checks": ["Each cluster is a free molecule, whose name gives the bond that breaks after a dash, or as atoms 1 and 2 of its SMILES, and one step's rate isn't a film's etch rate. The functionals' values are def2-TZVPD single points by PySCF 2.15.1, in SMD water unless another continuum is named, on B3LYP-D4's structures, which a learned potential proposed, and with B3LYP-D4's vibrations. Any CCSD(T) is Psi4 1.11's DLPNO, with MP2's correction to the basis limit and ωB97M-V's solvation. The separate reactants are the cluster alone, and the etchant with its waters, each at 1 mol/L but for water, which is pure. Every method's barrier is along the path whose top is the lowest found by ωB97M-V, though it may start from a minimum beside that path, and every method's highest free energy is on that same path, which needn't be the lowest by the other methods. These calculations missed their check against measurements. ωB97M-V's barriers are 13 kJ/mol (17%) off on average for molecules in water, and order 49 of 53 clearly different pairs rightly, but its differences are about as far off as the measured ones are large. Against films' etch rates it's 27 kJ/mol (30%) off for Si, Ge and their compounds, and 44 (54%) too low for metals' oxides. It orders only 24 of 35 clear pairs of films rightly, and wrongly makes nitride faster than silica in dilute HF, and Ge slower than Si in H₂O₂.", "Water's own path also runs in such a bath, so a barrier above water's doesn't mean that this etchant slows the step."], "members": [{"member": "SiH₃–SiH₃", "note": "Associative.", "ωB97M-V": 80.1, "PBE0-D3(BJ)": 82.0, "r²SCAN-D4": 83.0, "LC-ωPBE-D3(BJ)": 93.8, "CCSD(T)": 92.8, "ωB97M-V in C-PCM": 83.6}, {"member": "SiH₃–GeH₃", "note": "Direct.", "ωB97M-V": 71.7, "PBE0-D3(BJ)": 66.0, "r²SCAN-D4": 64.2, "LC-ωPBE-D3(BJ)": 74.4, "ωB97M-V in C-PCM": 72.3}, {"member": "GeH₃–SiH₃", "note": "Direct. Its record lists a doubt.", "ωB97M-V": 150.2, "PBE0-D3(BJ)": 149.4, "r²SCAN-D4": 151.3, "LC-ωPBE-D3(BJ)": 161.4, "ωB97M-V in C-PCM": 156.6}, {"member": "GeH₃–GeH₃", "note": "Direct.", "ωB97M-V": 139.0, "PBE0-D3(BJ)": 127.5, "r²SCAN-D4": 119.8, "LC-ωPBE-D3(BJ)": 140.5, "ωB97M-V in C-PCM": 138.9}], "agreement": {"margin": 4.0, "all methods": {"on_each_member's_sign": {"agree": 4, "disagree": 0}, "on_each_pair's_order": {"agree": 6, "disagree": 0}}, "PBE0-D3(BJ) against ωB97M-V": {"on_each_member's_sign": {"agree": 4, "disagree": 0}, "on_each_pair's_order": {"agree": 6, "disagree": 0}, "mean_difference": -4.02, "mean_absolute_difference_as_percent_of_the_mean_size": 4.5, "mean_absolute_difference_in_changes_between_members_as_percent_of_their_mean_size": 15.3}, "r²SCAN-D4 against ωB97M-V": {"on_each_member's_sign": {"agree": 4, "disagree": 0}, "on_each_pair's_order": {"agree": 6, "disagree": 0}, "mean_difference": -5.67, "mean_absolute_difference_as_percent_of_the_mean_size": 7.0, "mean_absolute_difference_in_changes_between_members_as_percent_of_their_mean_size": 25.4}, "LC-ωPBE-D3(BJ) against ωB97M-V": {"on_each_member's_sign": {"agree": 4, "disagree": 0}, "on_each_pair's_order": {"agree": 6, "disagree": 0}, "mean_difference": 7.28, "mean_absolute_difference_as_percent_of_the_mean_size": 6.6, "mean_absolute_difference_in_changes_between_members_as_percent_of_their_mean_size": 15.3}, "ωB97M-V in C-PCM against ωB97M-V": {"on_each_member's_sign": {"agree": 4, "disagree": 0}, "on_each_pair's_order": {"agree": 6, "disagree": 0}, "mean_difference": 2.6, "mean_absolute_difference_as_percent_of_the_mean_size": 2.4, "mean_absolute_difference_in_changes_between_members_as_percent_of_their_mean_size": 7.6}}}, {"quantity": "the path's highest free energy above the separate reactants at 25 °C, in kJ/mol", "methods_and_checks": ["Each cluster is a free molecule, whose name gives the bond that breaks after a dash, or as atoms 1 and 2 of its SMILES, and one step's rate isn't a film's etch rate. The functionals' values are def2-TZVPD single points by PySCF 2.15.1, in SMD water unless another continuum is named, on B3LYP-D4's structures, which a learned potential proposed, and with B3LYP-D4's vibrations. Any CCSD(T) is Psi4 1.11's DLPNO, with MP2's correction to the basis limit and ωB97M-V's solvation. The separate reactants are the cluster alone, and the etchant with its waters, each at 1 mol/L but for water, which is pure. Every method's barrier is along the path whose top is the lowest found by ωB97M-V, though it may start from a minimum beside that path, and every method's highest free energy is on that same path, which needn't be the lowest by the other methods. These calculations missed their check against measurements. ωB97M-V's barriers are 13 kJ/mol (17%) off on average for molecules in water, and order 49 of 53 clearly different pairs rightly, but its differences are about as far off as the measured ones are large. Against films' etch rates it's 27 kJ/mol (30%) off for Si, Ge and their compounds, and 44 (54%) too low for metals' oxides. It orders only 24 of 35 clear pairs of films rightly, and wrongly makes nitride faster than silica in dilute HF, and Ge slower than Si in H₂O₂.", "Water's own path also runs in such a bath, so a barrier above water's doesn't mean that this etchant slows the step."], "members": [{"member": "SiH₃–SiH₃", "ωB97M-V": 80.1, "PBE0-D3(BJ)": 82.0, "r²SCAN-D4": 83.0, "LC-ωPBE-D3(BJ)": 93.8, "CCSD(T)": 92.8, "ωB97M-V in C-PCM": 83.6}, {"member": "SiH₃–GeH₃", "ωB97M-V": 71.7, "PBE0-D3(BJ)": 66.0, "r²SCAN-D4": 64.2, "LC-ωPBE-D3(BJ)": 74.4, "ωB97M-V in C-PCM": 72.3}, {"member": "GeH₃–SiH₃", "ωB97M-V": 150.2, "PBE0-D3(BJ)": 149.4, "r²SCAN-D4": 151.3, "LC-ωPBE-D3(BJ)": 161.4, "ωB97M-V in C-PCM": 156.6}, {"member": "GeH₃–GeH₃", "ωB97M-V": 139.0, "PBE0-D3(BJ)": 127.5, "r²SCAN-D4": 119.8, "LC-ωPBE-D3(BJ)": 140.5, "ωB97M-V in C-PCM": 138.9}], "agreement": {"margin": 4.0, "all methods": {"on_each_member's_sign": {"agree": 4, "disagree": 0}, "on_each_pair's_order": {"agree": 6, "disagree": 0}}, "PBE0-D3(BJ) against ωB97M-V": {"on_each_member's_sign": {"agree": 4, "disagree": 0}, "on_each_pair's_order": {"agree": 6, "disagree": 0}, "mean_difference": -4.02, "mean_absolute_difference_as_percent_of_the_mean_size": 4.5, "mean_absolute_difference_in_changes_between_members_as_percent_of_their_mean_size": 15.3}, "r²SCAN-D4 against ωB97M-V": {"on_each_member's_sign": {"agree": 4, "disagree": 0}, "on_each_pair's_order": {"agree": 6, "disagree": 0}, "mean_difference": -5.67, "mean_absolute_difference_as_percent_of_the_mean_size": 7.0, "mean_absolute_difference_in_changes_between_members_as_percent_of_their_mean_size": 25.4}, "LC-ωPBE-D3(BJ) against ωB97M-V": {"on_each_member's_sign": {"agree": 4, "disagree": 0}, "on_each_pair's_order": {"agree": 6, "disagree": 0}, "mean_difference": 7.28, "mean_absolute_difference_as_percent_of_the_mean_size": 6.6, "mean_absolute_difference_in_changes_between_members_as_percent_of_their_mean_size": 15.3}, "ωB97M-V in C-PCM against ωB97M-V": {"on_each_member's_sign": {"agree": 4, "disagree": 0}, "on_each_pair's_order": {"agree": 6, "disagree": 0}, "mean_difference": 2.6, "mean_absolute_difference_as_percent_of_the_mean_size": 2.4, "mean_absolute_difference_in_changes_between_members_as_percent_of_their_mean_size": 7.6}}}]}